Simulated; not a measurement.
{"formula": "Sr4MgSi2N6", "space_group": "Fddd", "property": "Bader charges", "method": {"name": "r²SCAN, with Bader's analysis of the density", "program": "our DFT code", "known_error": "In our tests on over 100 crystals, our DFT code's and VASP's mean charges of an element differed by 0.01 e in the median, and by about 0.3 e at most, in perchlorates, where our DFT code's match a calculation with all the electrons."}, "notes": ["A Bader charge is not an oxidation state: in a salt it's usually smaller, and in an alloy it also counts how the atoms share the space.", "Our own script averages the atoms' charges, and gives any maximum of the density on a bond between two like atoms of a non-metal or metalloid to those atoms.", "The remaining notes are on the crystal's structure and ground state.", "The gap in r²SCAN is typically 20 to 30% too narrow, by our tests."], "values": {"mean_charges_e": {"Sr": 1.49, "Mg": 1.67, "Si": 3.09, "N": -2.3}, "mean_basin_volumes_Å3": {"Sr": 17.7, "Mg": 6.3, "Si": 3.4, "N": 19.4}}, "structure": {"origin_choice": 2, "cell": {"a": 7.737, "b": 10.449, "c": 19.828}, "sites": [["Sr", "16g", 0.125, 0.125, 0.2912], ["Sr", "16g", 0.125, 0.125, 0.4741], ["Mg", "8a", 0.125, 0.125, 0.125], ["Si", "16e", 0.4675, 0.125, 0.125], ["N", "16f", 0.125, 0.4979, 0.125], ["N", "32h", 0.0871, 0.3707, 0.4456]], "relaxed_in": "r²SCAN", "starting_structure": "a guess, made by putting other elements into another crystal's structure, and relaxing or resizing it with learned potentials"}, "ground_state": {"method": "r²SCAN", "program": "our DFT code", "energy_above_hull_meV_per_atom": 0, "magnetic_order": "none"}, "run_times": {"this_property": ["Our DFT code, r²SCAN single point with Bader charges (26 atoms, 96 k-points): 21 s on 16 vCPUs (AMD EPYC)."]}}